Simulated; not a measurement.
{"formula": "Na2Cr2HfS6", "space_group": "C2/m", "property": "orbital make-up of the electronic states", "method": {"name": "r²SCAN, with Löwdin's projections of the states", "program": "our DFT code", "known_error": "In our tests on 61 crystals, our DFT code and VASP agreed within 0.05 eV on a centre and 1 point on a share nine times in ten, but another choice of orbitals often changes a share by 10 to 60% of itself, and typically moves a centre by 0.1 eV, or by 0.3 for an early metal's d and 0.7 for a metal's p."}, "notes": ["Our DFT code projects the states on free atoms' orbitals, made orthogonal by Löwdin's method, and our own script averages over energy, so counts and shares are approximate.", "A shell's centre is the mean energy of the middle 80% of its filled states, over all its element's atoms, and its marks are the means around their 10% and 90% points. Its count includes its share of the bonds, so a formally empty shell has one too.", "Energies are from the valence-band top, and states are counted down to −17 eV. A shell may have gaps between its marks, so its centre is a mean and needn't be a level. Weight in a distant band can pull a mark far out, and the centre too.", "The shares of the highest filled and the lowest empty state are means over any states that are degenerate with them. Those within 0.3 eV can differ, since a flatter band nearby can outweigh that state.", "The rest of the states lies in shells that aren't named, such as most elements' outer s, or in no orbital, as between the atoms. Most metals' empty p shells aren't projected on, so their neighbours' counts and shares take in part of that weight.", "These states are calculated without spin–orbit coupling, which would split Hf 5d.", "The remaining notes are on the crystal's structure and ground state.", "r²SCAN can choose the wrong magnetic order, or give one to a crystal that really has none."], "caution": "The crystal's structure or ground state is in some doubt; see the notes after the results.", "structure": {"cell": {"a": 6.15, "b": 10.67, "c": 7.012, "beta": 106.75}, "sites": [["Na", "4g", 0, 0.1644, 0], ["Cr", "4h", 0, 0.3338, 0.5], ["Hf", "2c", 0, 0, 0.5], ["S", "4i", 0.2775, 0, 0.2933], ["S", "8j", 0.2394, 0.1737, 0.7039]], "relaxed_in": "r²SCAN", "starting_structure": "a guess, made by putting other elements into another crystal's structure, and relaxing or resizing it with learned potentials"}, "values": {"filled_shells": {"Cr 3d": {"electrons_per_atom": 4.7, "centre_eV": -1.94, "lower_mark_eV": -4.9, "upper_mark_eV": -0.5}, "Hf 5d": {"electrons_per_atom": 2.6, "centre_eV": null, "lower_mark_eV": null, "upper_mark_eV": -1.6}, "S 3p": {"electrons_per_atom": 4.8, "centre_eV": -2.54, "lower_mark_eV": -4.3, "upper_mark_eV": -0.8}}, "shares_within_0.3_eV_of_the_valence_band_top_percent": {"S 3p": 76, "Cr 3d": 21, "Hf 5d": 1, "the rest": 2}, "shares_within_0.3_eV_of_the_conduction_band_bottom_percent": {"Cr 3d": 52, "S 3p": 23, "Hf 5d": 16, "the rest": 9}, "shares_of_the_highest_filled_state_percent": {"S 3p": 97, "Cr 3d": 2, "the rest": 1}, "shares_of_the_lowest_empty_state_percent": {"Cr 3d": 51, "Hf 5d": 25, "S 3p": 13, "the rest": 11}}, "ground_state": {"method": "r²SCAN", "program": "our DFT code", "energy_above_hull_meV_per_atom": 0, "magnetic_order": "antiferromagnetic"}, "notes_on_the_results": {"notes": ["Part of Hf 5d lies far down, among the s bands, which pull its lower mark down to −12.1 eV, and can pull its centre too, which comes out at −4.05 eV, so neither is given as a value.", "The remaining notes are on the crystal's structure and ground state.", "Without a U, the gap in r²SCAN of a compound with moments on an open d shell can be several times too narrow."]}, "run_times": {"this_property": ["Our DFT code, r²SCAN single point with density of states (22 atoms, 36 k-points, 441-point k-mesh for the density of states, spin-polarised): 1.8 min on 16 vCPUs (Intel Xeon)."]}}